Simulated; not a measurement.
{"formula": "Ac5Bi2O10Cl", "space_group": "C2/m", "property": "effective masses", "method": {"name": "r²SCAN without spin–orbit coupling or phonons, as the bare bands' conductivity masses, averaged over each edge's carriers at 300 K", "program": "The DFT code and BoltzTraP2 26.3.1", "known_error": "In our tests against HSE06 with spin–orbit coupling, r²SCAN's mean masses were 8% off for the electrons of 12 semiconductors and 13% off for the holes of nine, which were mostly too light."}, "notes": ["A carrier's mass is the harmonic mean over directions.", "The distance to the next band is the least at one k-point, among the states within 0.1 eV of the edge.", "Spin–orbit coupling on its heavy atoms can change the masses markedly.", "Coordinates of k are in the reciprocal axes of the conventional cell.", "The remaining notes are on the crystal's structure and ground state.", "With spin–orbit coupling a gap in r²SCAN is usually too narrow, so it needn't be nearer the real one than the gap without."], "structure": {"cell": {"a": 13.279, "b": 6.097, "c": 9.554, "beta": 114.47}, "sites": [["Bi", "4i", 0.2048, 0, 0.4076], ["Ac", "2a", 0, 0, 0], ["Ac", "4i", 0.2574, 0, 0.8727], ["Ac", "4i", 0.491, 0, 0.2885], ["O", "4i", 0.3638, 0, 0.4159], ["O", "8j", 0.1242, 0.2535, 0.9184], ["O", "8j", 0.133, 0.2445, 0.2432], ["Cl", "2c", 0, 0, 0.5]], "relaxed_in": "r²SCAN", "starting_structure": "a guess, made by putting other elements into another crystal's structure, and relaxing or resizing it with learned potentials"}, "values": {"electron_mass_mₑ": 1.7, "electron_masses_by_direction_mₑ": {"at 15° from the normal to the ab plane": 1.2, "along b": 1.3, "at 15° from a": 5.2}, "electron_density_of_states_mass_mₑ": 1.8, "effective_density_of_conduction_states_at_300_K_per_cm3": 6.3e+19, "conduction_bottom_at": "zone-boundary point k = (1, 0, −0.5)", "distance_to_the_next_conduction_band_eV": 0.91, "hole_mass_mₑ": 2.9, "hole_masses_by_direction_mₑ": {"at 7° from [10−1]": 1.5, "along b": 4.6, "at 14° from [101]": 6.4}, "hole_density_of_states_mass_mₑ": 4.8, "effective_density_of_valence_states_at_300_K_per_cm3": 2.6e+20, "valence_top_at": "zone-boundary point k = (0.5, 0.5, 0)", "distance_to_the_next_valence_band_eV": 0.02}, "ground_state": {"method": "r²SCAN", "program": "dft", "energy_above_hull_meV_per_atom": 0, "magnetic_order": "none"}, "notes_on_the_results": {"notes": ["The remaining notes are on the crystal's structure and ground state.", "Without spin–orbit coupling, a wide gap in r²SCAN of an oxide of Bi is typically within about 10% of the measured edge of absorption."]}, "run_times": {"this_property": ["r²SCAN single point with band energies, 5 runs (18 atoms, 30 k-points): from 31 s (bands at 58 k-points) to 1.7 min (bands at 288 k-points) on 16 vCPUs (Intel Xeon), summing to 5.0 min.", "BoltzTraP2, band interpolation and Boltzmann transport (18 atoms, 6 bands, 407 irreducible k-points): 5 s on 4 vCPUs (AMD EPYC).", "Together these used 81 vCPU-minutes."]}}